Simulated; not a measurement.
{"series": "Local modes of Cu_Zn–N_O in wurtzite ZnO, by charge", "what_changes": "the charge", "about": "These values are gathered from the members' own records, and the series may have further members that aren't given here. A pair of members is compared in the methods that have both. The methods disagree on it if two put it in opposite orders, each by more than any stated margin, and it's otherwise too close to tell if one is within that margin. Signs are counted likewise. A percentage is null where the mean size is within the margin. Agreement between methods doesn't show that they're right.", "quantities": [{"quantity": "the harmonic wavenumber of the highest local vibrational mode of the defect's light atoms and their neighbours, in cm⁻¹", "methods_and_checks": ["Plane-wave PAW DFT in VASP, by finite displacements, in cells of 64 to 224 sites. Each method relaxes the defect itself, on one fixed lattice. A mode counts as local only outside the host's phonon bands, so a defect with none may still vibrate faster than one whose mode lies in a gap between them. Another method's value is for the mode that is highest in r²SCAN, though it may not be that method's own highest. It's r²SCAN's value times their ratio, which may be from a smaller cell or fewer k-points. A small v is a vacancy. For modes of heavier atoms, r²SCAN passed a check against 45 measured lines in semiconductors, with none in an oxide. It found no mode for one. Its harmonic values of the rest were 2.0% off on average and 9% at worst, and its changes between defects in one host were 8% off, with the right sign in 269 of the 270 that were over 3%. HSE06 was about 2% off, and PBEsol and RPBE 3 to 4% too low."], "members": [{"member": "-1", "note": "In r²SCAN it lies 6% above the host's phonon bands, but so near them that the longest longitudinal optical waves, which the cell lacks, may reach it. The light atom with the largest share is N (80%), which is nearest to Cu at 1.88 Å and Zn at 1.92 Å.", "r²SCAN": 617.0, "HSE06": 631.0, "PBEsol": 597.0, "RPBE": 612.0}, {"member": "0", "note": "In r²SCAN it lies 4% above the host's phonon bands, but so near them that the longest longitudinal optical waves, which the cell lacks, may reach it. The light atom with the largest share is N (82%), which is nearest to Cu at 1.84 Å and Zn at 1.95 Å.", "r²SCAN": 607.0, "HSE06": 658.0, "PBEsol": 599.0, "RPBE": 607.0}], "agreement": {"margin": 10.0, "all methods": {"on_each_member's_sign": {"agree": 2, "disagree": 0}, "on_each_pair's_order": {"agree": 0, "disagree": 0, "too_close_to_tell": 1}}, "HSE06 against r²SCAN": {"on_each_member's_sign": {"agree": 2, "disagree": 0}, "on_each_pair's_order": {"agree": 0, "disagree": 0, "too_close_to_tell": 1}, "mean_difference": 32.5, "mean_absolute_difference_as_percent_of_the_mean_size": 5.3, "mean_absolute_difference_in_changes_between_members_as_percent_of_their_mean_size": null}, "PBEsol against r²SCAN": {"on_each_member's_sign": {"agree": 2, "disagree": 0}, "on_each_pair's_order": {"agree": 0, "disagree": 0, "too_close_to_tell": 1}, "mean_difference": -14.0, "mean_absolute_difference_as_percent_of_the_mean_size": 2.3, "mean_absolute_difference_in_changes_between_members_as_percent_of_their_mean_size": null}, "RPBE against r²SCAN": {"on_each_member's_sign": {"agree": 2, "disagree": 0}, "on_each_pair's_order": {"agree": 0, "disagree": 0, "too_close_to_tell": 1}, "mean_difference": -2.5, "mean_absolute_difference_as_percent_of_the_mean_size": 0.4, "mean_absolute_difference_in_changes_between_members_as_percent_of_their_mean_size": null}}}]}